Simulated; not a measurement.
{"series": "Adsorption of ethyl compounds, EtX, on Ru(0001), with a quarter layer of O in hcp hollows (2×2)", "what_changes": "the head group X", "about": "These values are gathered from the members' own records, and the series may have further members that aren't given here. A pair of members is compared in the methods that have both. The methods disagree on it if two put it in opposite orders, each by more than any stated margin, and it's otherwise too close to tell if one is within that margin. Signs are counted likewise. A percentage is null where the mean size is within the margin. Agreement between methods doesn't show that they're right.", "quantities": [{"quantity": "adsorption energy, in eV", "methods_and_checks": ["Plane-wave PAW DFT, with one adsorbate in a periodic slab's cell. A learned potential proposed the poses, r²SCAN+rVV10 relaxed the best, and the other functionals took its lowest structure, which they relaxed again on metals and left as it was elsewhere, so another form may be lower in them. Each value is for the lowest structure found in which the adsorbate stays whole, counted from the clean slab and the free adsorbate, and is negative for binding. A member that reacted in every start, or in effect in its lowest structure, is missing. Reactions weren't searched for and no barrier was calculated, so a member with no remark on a lower product may be only metastable too. Members can also differ in their cell, as each one's coverage shows, and unlike surfaces in their slab's thickness and in how fully they're ended."], "members": [{"member": "C2H6", "note": "1.0 per nm²; H bonded to the surface's Ru at 2.01 Å; its class is unchecked against measurements", "r²SCAN+rVV10": -0.53, "rev-vdW-DF2": -0.41, "vdW-DF2": -0.31, "RPBE": -0.02}, {"member": "EtNH2", "note": "1.0 per nm²; N bonded to the surface's Ru at 2.20 Å; its class is unchecked against measurements", "r²SCAN+rVV10": -1.83, "rev-vdW-DF2": -1.67, "vdW-DF2": -1.34}, {"member": "EtOH", "note": "1.0 per nm²; O bonded to the surface's Ru at 2.21 Å, hydrogen-bonded; its class is unchecked against measurements", "r²SCAN+rVV10": -1.23, "rev-vdW-DF2": -1.04, "vdW-DF2": -0.86}, {"member": "EtSH", "note": "1.0 per nm²; S bonded to the surface's Ru at 2.39 Å, hydrogen-bonded; its class is unchecked against measurements", "r²SCAN+rVV10": -1.71, "rev-vdW-DF2": -1.54, "vdW-DF2": -1.12}, {"member": "EtCOOH", "note": "1.0 per nm²; O bonded to the surface's Ru at 2.12 Å, hydrogen-bonded; its class is unchecked against measurements", "r²SCAN+rVV10": -1.48, "rev-vdW-DF2": -1.26, "vdW-DF2": -1.05}, {"member": "EtI", "note": "1.0 per nm²; I bonded to the surface's Ru at 2.71 Å; its class is unchecked against measurements", "r²SCAN+rVV10": -1.42, "rev-vdW-DF2": -1.26, "vdW-DF2": -0.88}], "agreement": {"margin": 0.05, "all methods": {"on_each_member's_sign": {"agree": 5, "disagree": 0, "too_close_to_tell": 1}, "on_each_pair's_order": {"agree": 13, "disagree": 0, "too_close_to_tell": 2}}, "rev-vdW-DF2 against r²SCAN+rVV10": {"on_each_member's_sign": {"agree": 6, "disagree": 0}, "on_each_pair's_order": {"agree": 14, "disagree": 0, "too_close_to_tell": 1}, "mean_difference": 0.17, "mean_absolute_difference_as_percent_of_the_mean_size": 12.4, "mean_absolute_difference_in_changes_between_members_as_percent_of_their_mean_size": 7.5}, "vdW-DF2 against r²SCAN+rVV10": {"on_each_member's_sign": {"agree": 6, "disagree": 0}, "on_each_pair's_order": {"agree": 14, "disagree": 0, "too_close_to_tell": 1}, "mean_difference": 0.44, "mean_absolute_difference_as_percent_of_the_mean_size": 32.2, "mean_absolute_difference_in_changes_between_members_as_percent_of_their_mean_size": 30.2}}}]}